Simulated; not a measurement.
{"series": "Core-level shifts of the host's atoms around a guest on a site of Se next to an interstitial H in bulk 2H-WSe₂", "what_changes": "the guest and the charge, and with them at times the shape or the kind of site", "about": "These values are gathered from the members' own records, and the series may have further members that aren't given here. A pair of members is compared in the methods that have both. The methods disagree on it if two put it in opposite orders, each by more than any stated margin, and it's otherwise too close to tell if one is within that margin. Signs are counted likewise. A percentage is null where the mean size is within the margin. Agreement between methods doesn't show that they're right.", "quantities": [{"quantity": "the W 4f shift of the defect's own W, or else of the one whose bonds it changes most, or if our count of bonds finds none, of the one within 5.5 Å that has the largest initial-state shift, against its own site in the perfect crystal (or, if it's on none, the mean of the sites), in eV", "methods_and_checks": ["Each is a ΔSCF shift in VASP, with a whole core hole, on r²SCAN's structure in a cell of 120 sites, and is positive for a higher binding energy. A small v is a vacancy. This method missed its lab check: r²SCAN's shifts of hosts' atoms were a mean 56% off those measured for the same bonds at surfaces, at interfaces and in films, mostly too large at charged defects and too small at neutral ones, and its shifts of guests were 89% off. That of Si–H in silicon had the wrong sign, and no metal's line was checked."], "members": [{"member": "Cl_Se–H_i(0)", "note": "The W is on or near a site of its own, 1.6 Å from the nearest part of the defect, and has 1 H at 1.62 Å and 5 Se at 2.49 to 2.52 Å.", "r²SCAN": -0.56, "HSE06": -0.57, "PBEsol": -0.56}, {"member": "N_Se–H_i(0)", "note": "The W is on or near a site of its own, 2.1 Å from the nearest part of the defect, and has 1 N at 2.10 Å and 5 Se at 2.53 Å.", "r²SCAN": 0.12, "HSE06": 0.12, "PBEsol": 0.11}, {"member": "O_Se–H_i(+1)", "note": "The W is on or near a site of its own, 2.2 Å from the nearest part of the defect, and has 1 O at 2.19 Å and 5 Se at 2.51 to 2.53 Å.", "r²SCAN": 0.68, "HSE06": 0.7, "PBEsol": 0.66}, {"member": "O_Se–H_i(-1)", "note": "The W is on or near a site of its own, 2.2 Å from the nearest part of the defect, and has 1 O at 2.21 Å and 5 Se at 2.52 to 2.57 Å.", "r²SCAN": -0.36, "HSE06": -0.4, "PBEsol": -0.32}, {"member": "P_Se–H_i(0)", "note": "The W is on or near a site of its own, 2.4 Å from the nearest part of the defect, and has 1 P at 2.38 Å and 5 Se at 2.52 to 2.54 Å.", "r²SCAN": -0.14, "HSE06": -0.15, "PBEsol": -0.13}], "agreement": {"margin": 0.1, "all methods": {"on_each_member's_sign": {"agree": 5, "disagree": 0}, "on_each_pair's_order": {"agree": 10, "disagree": 0}}, "HSE06 against r²SCAN": {"on_each_member's_sign": {"agree": 5, "disagree": 0}, "on_each_pair's_order": {"agree": 10, "disagree": 0}, "mean_difference": -0.008, "mean_absolute_difference_as_percent_of_the_mean_size": 4.3, "mean_absolute_difference_in_changes_between_members_as_percent_of_their_mean_size": 4.4}, "PBEsol against r²SCAN": {"on_each_member's_sign": {"agree": 5, "disagree": 0}, "on_each_pair's_order": {"agree": 10, "disagree": 0}, "mean_difference": 0.004, "mean_absolute_difference_as_percent_of_the_mean_size": 4.3, "mean_absolute_difference_in_changes_between_members_as_percent_of_their_mean_size": 4.7}}}, {"quantity": "the Se 3d shift of any Se that is bonded to H, or else of the defect's own Se, or else of the one whose bonds it changes most, or if our count of bonds finds none, of the one within 5.5 Å that has the largest initial-state shift, against its own site in the perfect crystal (or, if it's on none, the mean of the sites), in eV", "methods_and_checks": ["Each is a ΔSCF shift in VASP, with a whole core hole, on r²SCAN's structure in a cell of 120 sites, and is positive for a higher binding energy. A small v is a vacancy. This method missed its lab check: r²SCAN's shifts of hosts' atoms were a mean 56% off those measured for the same bonds at surfaces, at interfaces and in films, mostly too large at charged defects and too small at neutral ones, and its shifts of guests were 89% off. That of Si–H in silicon had the wrong sign, and no metal's line was checked."], "members": [{"member": "Cl_Se–H_i(0)", "note": "The Se is on or near a site of its own, 3.8 Å from the nearest part of the defect, and has 3 W at 2.50 to 2.54 Å. It was chosen for its initial-state shift.", "r²SCAN": -0.12, "HSE06": -0.12, "PBEsol": -0.11}, {"member": "N_Se–H_i(0)", "note": "The Se is on or near a site of its own, 3.2 Å from the nearest part of the defect, and has 3 W at 2.52 to 2.54 Å. It was chosen for its initial-state shift.", "r²SCAN": -0.04, "HSE06": -0.04, "PBEsol": -0.04}, {"member": "O_Se–H_i(+1)", "note": "The Se is on or near a site of its own, 2.9 Å from the nearest part of the defect, and has 3 W at 2.52 Å and 1 O at 2.86 Å. It was chosen for its initial-state shift.", "r²SCAN": 0.44, "HSE06": 0.45, "PBEsol": 0.43}, {"member": "O_Se–H_i(-1)", "note": "The Se is on or near a site of its own, 3.3 Å from the nearest part of the defect, and has 3 W at 2.52 Å. It was chosen for its initial-state shift. With the hole the far atoms feel only part of the charge that they do of a hole in the perfect crystal (48% in PBEsol). So some charge may have fallen towards that hole, or another final state may lie close by, and this shift is less sure.", "r²SCAN": -0.54, "HSE06": -0.58, "PBEsol": -0.48}, {"member": "P_Se–H_i(0)", "note": "The Se is on or near a site of its own, 4.5 Å from the nearest part of the defect, and has 3 W at 2.52 to 2.53 Å. It was chosen for its initial-state shift.", "r²SCAN": -0.04, "HSE06": -0.04, "PBEsol": -0.04}], "agreement": {"margin": 0.1, "all methods": {"on_each_member's_sign": {"agree": 3, "disagree": 0, "too_close_to_tell": 2}, "on_each_pair's_order": {"agree": 7, "disagree": 0, "too_close_to_tell": 3}}, "HSE06 against r²SCAN": {"on_each_member's_sign": {"agree": 3, "disagree": 0, "too_close_to_tell": 2}, "on_each_pair's_order": {"agree": 7, "disagree": 0, "too_close_to_tell": 3}, "mean_difference": -0.006, "mean_absolute_difference_as_percent_of_the_mean_size": 4.2, "mean_absolute_difference_in_changes_between_members_as_percent_of_their_mean_size": 4.9}, "PBEsol against r²SCAN": {"on_each_member's_sign": {"agree": 3, "disagree": 0, "too_close_to_tell": 2}, "on_each_pair's_order": {"agree": 7, "disagree": 0, "too_close_to_tell": 3}, "mean_difference": 0.012, "mean_absolute_difference_as_percent_of_the_mean_size": 6.8, "mean_absolute_difference_in_changes_between_members_as_percent_of_their_mean_size": 7.4}}}]}